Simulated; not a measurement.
{"material": "amorphous Si₆₈Al₃₂ oxynitride with 32% N", "family": "silicate, aluminate and oxynitride glasses", "design": {"Al": 32, "Mg": 0, "Sr": 0, "La": 0, "Y": 0, "Sc": 0, "Ta": 0, "Ti": 0, "nitrogen": 32}, "nominal_atomic_percent": {"Si": 26.29, "Al": 12.37, "O": 41.71, "N": 19.63}, "method": "One small cell of this glass, which a learned potential quenched from the melt. r²SCAN in the DFT code relaxed the atoms without spin, in a cell whose volume the potential had set, and HSE06 was run on the result. A gap lies between a cell's highest filled and lowest empty levels at Γ, so tail and defect states count. The formation energy is from the elements' crystals and O₂ and N₂ molecules, with no correction. The quench is many orders of magnitude faster than any real melt's, and the glass has no hydrogen or pores, so a deposited film may be denser or lighter. This composition may crystallise, unmix or lose nitrogen when it is really melted.", "check_against_measurements": "None of these values has been checked against measurements.", "atoms_in_the_cell": {"Al": 10, "N": 16, "O": 33, "Si": 21}, "shows_crystalline_order": false, "formation_energy_ev_per_atom": -2.297, "r2scan_gap_ev": 4.079, "hse06_gap_ev": 5.029, "relaxation": {"converged": true, "steps": 5, "energy_change_ev": -0.082, "largest_force_left_ev_per_angstrom": 0.061}, "structure_from_the_learned_potential": {"cubic_cell_side_angstrom": 9.976, "positions_angstrom": {"Al": [[9.914, 5.736, 4.832], [5.451, 6.024, 8.845], [9.258, 0.249, 2.023], [3.191, 5.175, 0.512], [2.003, 3.25, 5.138], [3.239, 7.494, 8.43], [5.903, 3.418, 0.856], [8.617, 3.523, 2.646], [3.107, 2.661, 2.091], [2.849, 5.472, 6.519]], "N": [[0.263, 0.105, 0.425], [0.562, 7.424, 1.321], [9.113, 1.194, 6.166], [9.622, 7.718, 8.614], [8.875, 4.931, 8.941], [7.144, 2.322, 5.21], [4.27, 6.725, 0.155], [0.203, 9.078, 3.388], [6.376, 0.12, 6.692], [3.016, 8.411, 2.622], [9.061, 1.787, 3.095], [7.774, 9.485, 4.479], [1.36, 1.636, 8.176], [3.663, 5.908, 4.866], [2.39, 3.733, 3.448], [9.485, 7.311, 5.694]], "O": [[4.157, 1.308, 7.752], [7.146, 3.92, 1.895], [9.838, 2.77, 0.189], [5.091, 9.25, 1.707], [6.151, 4.946, 4.574], [4.244, 8.636, 7.59], [7.475, 4.541, 6.734], [1.862, 6.868, 7.206], [4.174, 3.804, 1.083], [1.914, 1.568, 5.836], [7.513, 2.371, 8.103], [9.598, 4.899, 1.679], [2.244, 2.039, 0.737], [8.724, 4.409, 4.33], [6.187, 4.332, 9.19], [2.139, 8.437, 9.37], [1.619, 4.822, 9.822], [5.825, 1.715, 0.94], [4.939, 9.606, 4.369], [8.636, 6.891, 3.318], [5.912, 9.777, 9.274], [3.077, 5.941, 2.116], [0.998, 9.264, 6.805], [1.19, 4.759, 5.659], [5.309, 6.846, 2.885], [6.047, 7.503, 5.315], [4.032, 5.875, 7.809], [7.667, 9.784, 1.393], [8.028, 6.818, 0.682], [3.065, 3.532, 6.696], [6.922, 6.777, 8.344], [3.609, 1.252, 2.937], [1.26, 6.432, 3.662]], "Si": [[4.096, 9.732, 2.987], [0.978, 1.552, 9.885], [2.802, 2.043, 7.34], [1.355, 7.988, 2.763], [7.304, 4.028, 5.194], [9.146, 6.564, 1.792], [0.635, 8.478, 9.902], [0.654, 0.845, 6.791], [8.378, 1.208, 4.515], [0.444, 7.749, 7.058], [4.161, 7.304, 1.805], [7.572, 4.012, 8.264], [5.284, 6.324, 4.452], [8.993, 8.27, 4.321], [8.352, 6.643, 9.043], [7.466, 1.474, 6.73], [2.638, 5.401, 3.608], [0.088, 4.369, 0.076], [5.135, 9.915, 7.877], [6.247, 9.133, 5.225], [6.224, 0.181, 0.839]]}}, "structure_relaxed_by_dft": {"cubic_cell_side_angstrom": 9.976, "positions_angstrom": {"Al": [[9.91, 5.734, 4.816], [5.461, 6.03, 8.852], [9.252, 0.236, 2.02], [3.198, 5.206, 0.537], [1.996, 3.243, 5.112], [3.236, 7.497, 8.418], [5.889, 3.405, 0.864], [8.616, 3.52, 2.626], [3.106, 2.655, 2.076], [2.848, 5.465, 6.511]], "N": [[0.283, 0.104, 0.443], [0.555, 7.45, 1.333], [9.108, 1.184, 6.158], [9.635, 7.714, 8.619], [8.871, 4.926, 8.947], [7.148, 2.325, 5.202], [4.284, 6.748, 0.159], [0.214, 9.086, 3.419], [6.377, 0.119, 6.703], [3.009, 8.437, 2.618], [9.061, 1.789, 3.074], [7.757, 9.486, 4.45], [1.352, 1.613, 8.172], [3.668, 5.909, 4.87], [2.362, 3.741, 3.418], [9.482, 7.295, 5.695]], "O": [[4.14, 1.292, 7.763], [7.135, 3.907, 1.901], [9.854, 2.771, 0.199], [5.094, 9.236, 1.732], [6.154, 4.96, 4.568], [4.253, 8.617, 7.56], [7.454, 4.539, 6.731], [1.864, 6.864, 7.199], [4.166, 3.82, 1.089], [1.901, 1.563, 5.83], [7.522, 2.372, 8.1], [9.594, 4.899, 1.673], [2.271, 2.027, 0.708], [8.719, 4.394, 4.329], [6.185, 4.322, 9.186], [2.152, 8.452, 9.366], [1.617, 4.852, 9.841], [5.799, 1.7, 0.948], [4.931, 9.604, 4.382], [8.659, 6.879, 3.323], [5.887, 9.736, 9.288], [3.101, 5.966, 2.136], [0.986, 9.255, 6.804], [1.186, 4.749, 5.659], [5.327, 6.866, 2.9], [6.046, 7.504, 5.349], [4.028, 5.863, 7.813], [7.667, 9.777, 1.383], [8.033, 6.82, 0.673], [3.063, 3.516, 6.676], [6.932, 6.773, 8.327], [3.606, 1.263, 2.955], [1.262, 6.442, 3.676]], "Si": [[4.096, 9.746, 2.997], [0.992, 1.541, 9.885], [2.794, 2.028, 7.326], [1.359, 7.997, 2.78], [7.299, 4.03, 5.192], [9.152, 6.566, 1.789], [0.652, 8.487, 9.901], [0.647, 0.836, 6.774], [8.377, 1.218, 4.495], [0.445, 7.739, 7.058], [4.186, 7.35, 1.819], [7.565, 4.013, 8.261], [5.284, 6.34, 4.462], [8.998, 8.277, 4.331], [8.357, 6.65, 9.04], [7.468, 1.48, 6.722], [2.64, 5.406, 3.612], [0.095, 4.367, 0.073], [5.127, 9.9, 7.878], [6.241, 9.136, 5.229], [6.218, 0.169, 0.844]]}}, "run_times": ["a learned potential's quench at 7 K/ps in LAMMPS, 4 melts to a run, 4 runs (398 to 401 atoms): 5,588 to 5,755 s each on 4 vCPUs (AMD EPYC).", "a learned potential's quench of 6 small cells in LAMMPS (80 atoms): 252 s on 4 vCPUs (AMD EPYC).", "r²SCAN relaxation, 6 runs (80 to 83 atoms): 16 to 47 s each on 16 vCPUs (AMD EPYC).", "r²SCAN single point, 6 runs (80 to 83 atoms): 5 to 15 s each on 16 vCPUs (AMD EPYC, Intel Xeon).", "HSE06 single point, 6 runs (80 to 83 atoms): 12 to 42 s each on 16 vCPUs (AMD EPYC, Intel Xeon)."]}